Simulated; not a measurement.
{"formula": "BiAuF8", "space_group": "P2_1/m", "property": "orbital make-up of the electronic states", "method": {"name": "r²SCAN+rVV10, with Löwdin's projections of the states", "program": "our DFT code", "known_error": "In our tests on 61 crystals, our DFT code and VASP agreed within 0.05 eV on a centre and 1 point on a share nine times in ten, but another choice of orbitals often changes a share by 10 to 60% of itself, and typically moves a centre by 0.1 eV, or by 0.3 for an early metal's d and 0.7 for a metal's p."}, "notes": ["Our DFT code projects the states on free atoms' orbitals, made orthogonal by Löwdin's method, and our own script averages over energy, so counts and shares are approximate.", "A shell's centre is the mean energy of the middle 80% of its filled states, over all its element's atoms, and its marks are the means around their 10% and 90% points. Its count includes its share of the bonds, so a formally empty shell has one too.", "What a shell has below the lowest energy that is counted, as in the 2s bands of N, O and F, is left out, so its count can be short.", "Energies are from the valence-band top, and states are counted down to −12 eV, or −17 for Bi 6s. A shell may have gaps between its marks, so its centre is a mean and needn't be a level. Weight in a distant band can pull a mark far out, and the centre too.", "The shares of the highest filled and the lowest empty state are means over any states that are degenerate with them. Those within 0.3 eV can differ, since a flatter band nearby can outweigh that state.", "The rest of the states lies in shells that aren't named, such as most elements' outer s, or in no orbital, as between the atoms. Most metals' empty p shells aren't projected on, so their neighbours' counts and shares take in part of that weight.", "These states are calculated without spin–orbit coupling, which would split Au 5d and Bi 6p.", "The remaining notes are on the crystal's structure and ground state.", "In our tests on compounds of Rh, Ir, Pd, Pt or Au with oxygen or a halogen, the gap in r²SCAN+rVV10 was typically 30 to 50% narrower than HSE06's, which may itself be too wide."], "structure": {"cell": {"a": 6.25, "b": 6.567, "c": 7.088, "beta": 105.66}, "sites": [["Bi", "2e", 0.0785, 0.25, 0.4196], ["Au", "2e", 0.6973, 0.25, 0.8078], ["F", "2e", 0.4404, 0.25, 0.8982], ["F", "2e", 0.5081, 0.25, 0.5467], ["F", "2e", 0.8863, 0.25, 0.0713], ["F", "2e", 0.9712, 0.25, 0.7278], ["F", "4f", 0.1977, 0.5326, 0.6037], ["F", "4f", 0.2958, 0.0412, 0.1957]], "relaxed_in": "r²SCAN+rVV10", "starting_structure": "a guess, made by putting other elements into another crystal's structure, and relaxing or resizing it with learned potentials"}, "values": {"filled_shells": {"Bi 6s": {"electrons_per_atom": 1.8, "centre_eV": -6.89, "lower_mark_eV": -9.2, "upper_mark_eV": -0.3}, "Bi 6p": {"electrons_per_atom": 0.9, "centre_eV": -3.57, "lower_mark_eV": -5.9, "upper_mark_eV": -1.4}, "Au 5d": {"electrons_per_atom": 7.9, "centre_eV": -5.58, "lower_mark_eV": -7.3, "upper_mark_eV": -1.0}, "F 2p": {"electrons_per_atom": 5.5, "centre_eV": -2.57, "lower_mark_eV": -5.7, "upper_mark_eV": -1.0}}, "shares_within_0.3_eV_of_the_valence_band_top_percent": {"F 2p": 70, "Bi 6s": 21, "Au 5d": 4, "Bi 6p": 3, "the rest": 2}, "shares_within_0.3_eV_of_the_conduction_band_bottom_percent": {"F 2p": 51, "Au 5d": 41, "Bi 6p": 3, "Bi 6s": 1, "the rest": 4}, "shares_of_the_highest_filled_state_percent": {"F 2p": 70, "Bi 6s": 23, "Bi 6p": 3, "Au 5d": 2, "the rest": 2}, "shares_of_the_lowest_empty_state_percent": {"F 2p": 49, "Au 5d": 41, "Bi 6p": 4, "Bi 6s": 1, "the rest": 5}}, "ground_state": {"method": "r²SCAN+rVV10", "program": "our DFT code", "energy_above_hull_meV_per_atom": 0, "magnetic_order": "none"}, "run_times": {"this_property": ["Our DFT code, r²SCAN+rVV10 single point with density of states (20 atoms, 4×4×4 k-mesh, 648-point k-mesh for the density of states): 42 s on 16 vCPUs (AMD EPYC)."]}}